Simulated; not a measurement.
{"series": "Nb clusters on bare TiN(100)", "what_changes": "the number of atoms", "about": "These values are gathered from the members' own records, and the series may have further members that aren't given here. A pair of members is compared in the methods that have both. The methods disagree on it if two put it in opposite orders, each by more than any stated margin, and it's otherwise too close to tell if one is within that margin. Signs are counted likewise. A percentage is null where the mean size is within the margin. Agreement between methods doesn't show that they're right.", "quantities": [{"quantity": "binding of the last atom, against a lone adatom, in eV", "methods_and_checks": ["Slab DFT in our DFT code, on the lowest flat and heaped clusters that a search with learned potentials and DFT found. Each semilocal method relaxed those, and any hybrid's or VASP's values are single points. A positive binding is a gain. One that breaks or much stretches a bond of the slab counts as reacted, and is used only where no other was found, or where most clusters react. A cluster is heaped if an atom sits on top of others, or stands over 1.2 Å above one and clearly further from the slab, so an upright one counts. Any other is called flat, and can be tilted, puckered or even three-dimensional. Either may be a saddle. This method missed our own marks against measurements. In r²SCAN+rVV10, dimers' binding on metals had a median error of 47% (0.09 eV; always guessing the measured median gives 34%), too strong in 6 of 14, with the right sign in 10 of 11 changes over 0.1 eV. Lone atoms' binding, nearly all on metals, had a median error of 26% (0.53 eV; always guessing the measured median gives 15%), too strong in 21 of 26, with the right sign in 48 of 62 changes over 0.1 eV. Whether the flat cluster of six is the lower gave the observed wetting in 50 of 59 pairs, and wrongly said 'wets' in 9 and 'does not wet' in 0, while guessing that metals alone are wetted gets 50. No nitride, silica or passivated face was among these. The search can miss a form's lowest cluster, and the slab, its mesh or a sheet's cell can be too small. A search of twice the effort from another seed, on 25 random pairs whose surface mostly stays intact, ended over 0.1 eV lower for 8 of 129 structures and as much higher for 1 (by at most 1.2 eV, or 11% of that one's binding against free atoms). It found 6 forms that the first hadn't, and missed 3. With a denser mesh (and a metal one layer thicker) or a wider sheet, the binding per atom of 12 clusters of four against free atoms moved by at most 0.09 eV (2%). Heaped less flat moved by at most 0.11 eV (10% of its mean size), but for one case whose new search missed the lowest heap, by 2.0 eV."], "members": [{"member": "2 atoms", "note": "Its own record lists doubts.", "r²SCAN+rVV10": 2.54, "RPBE": 2.69, "PBEsol": 2.96}, {"member": "3 atoms", "note": "Its own record lists doubts.", "r²SCAN+rVV10": 1.88, "RPBE": 1.84, "PBEsol": 2.04}, {"member": "4 atoms", "note": "Its own record lists doubts.", "r²SCAN+rVV10": 3.68, "RPBE": 3.59, "PBEsol": 3.95}, {"member": "5 atoms", "note": "Its own record lists doubts.", "r²SCAN+rVV10": 1.72, "RPBE": 1.71, "PBEsol": 1.74}, {"member": "6 atoms", "note": "Its own record lists doubts.", "r²SCAN+rVV10": 3.23, "RPBE": 3.06, "PBEsol": 3.53}], "agreement": {"margin": 0.05, "all methods": {"on_each_member's_sign": {"agree": 5, "disagree": 0}, "on_each_pair's_order": {"agree": 10, "disagree": 0}}, "RPBE against r²SCAN+rVV10": {"on_each_member's_sign": {"agree": 5, "disagree": 0}, "on_each_pair's_order": {"agree": 10, "disagree": 0}, "mean_difference": -0.032, "mean_absolute_difference_as_percent_of_the_mean_size": 3.5, "mean_absolute_difference_in_changes_between_members_as_percent_of_their_mean_size": 13.7}, "PBEsol against r²SCAN+rVV10": {"on_each_member's_sign": {"agree": 5, "disagree": 0}, "on_each_pair's_order": {"agree": 10, "disagree": 0}, "mean_difference": 0.234, "mean_absolute_difference_as_percent_of_the_mean_size": 9.0, "mean_absolute_difference_in_changes_between_members_as_percent_of_their_mean_size": 17.8}}}, {"quantity": "energy per atom over the bulk metal, in eV", "methods_and_checks": ["Slab DFT in our DFT code, on the lowest flat and heaped clusters that a search with learned potentials and DFT found. Each semilocal method relaxed those, and any hybrid's or VASP's values are single points. A positive binding is a gain. One that breaks or much stretches a bond of the slab counts as reacted, and is used only where no other was found, or where most clusters react. A cluster is heaped if an atom sits on top of others, or stands over 1.2 Å above one and clearly further from the slab, so an upright one counts. Any other is called flat, and can be tilted, puckered or even three-dimensional. Either may be a saddle. This method missed our own marks against measurements. In r²SCAN+rVV10, dimers' binding on metals had a median error of 47% (0.09 eV; always guessing the measured median gives 34%), too strong in 6 of 14, with the right sign in 10 of 11 changes over 0.1 eV. Lone atoms' binding, nearly all on metals, had a median error of 26% (0.53 eV; always guessing the measured median gives 15%), too strong in 21 of 26, with the right sign in 48 of 62 changes over 0.1 eV. Whether the flat cluster of six is the lower gave the observed wetting in 50 of 59 pairs, and wrongly said 'wets' in 9 and 'does not wet' in 0, while guessing that metals alone are wetted gets 50. No nitride, silica or passivated face was among these. The search can miss a form's lowest cluster, and the slab, its mesh or a sheet's cell can be too small. A search of twice the effort from another seed, on 25 random pairs whose surface mostly stays intact, ended over 0.1 eV lower for 8 of 129 structures and as much higher for 1 (by at most 1.2 eV, or 11% of that one's binding against free atoms). It found 6 forms that the first hadn't, and missed 3. With a denser mesh (and a metal one layer thicker) or a wider sheet, the binding per atom of 12 clusters of four against free atoms moved by at most 0.09 eV (2%). Heaped less flat moved by at most 0.11 eV (10% of its mean size), but for one case whose new search missed the lowest heap, by 2.0 eV."], "members": [{"member": "2 atoms", "note": "Its own record lists doubts.", "r²SCAN+rVV10": 2.25, "RPBE": 2.2, "PBEsol": 2.25}, {"member": "3 atoms", "note": "Its own record lists doubts.", "r²SCAN+rVV10": 2.05, "RPBE": 2.04, "PBEsol": 2.06}, {"member": "4 atoms", "note": "Its own record lists doubts.", "r²SCAN+rVV10": 1.5, "RPBE": 1.51, "PBEsol": 1.49}, {"member": "5 atoms", "note": "Its own record lists doubts.", "r²SCAN+rVV10": 1.56, "RPBE": 1.58, "PBEsol": 1.59}, {"member": "6 atoms", "note": "Its own record lists doubts.", "r²SCAN+rVV10": 1.35, "RPBE": 1.4, "PBEsol": 1.36}], "agreement": {"margin": 0.04, "all methods": {"on_each_member's_sign": {"agree": 5, "disagree": 0}, "on_each_pair's_order": {"agree": 10, "disagree": 0}}, "RPBE against r²SCAN+rVV10": {"on_each_member's_sign": {"agree": 5, "disagree": 0}, "on_each_pair's_order": {"agree": 10, "disagree": 0}, "mean_difference": 0.004, "mean_absolute_difference_as_percent_of_the_mean_size": 1.6, "mean_absolute_difference_in_changes_between_members_as_percent_of_their_mean_size": 9.8}, "PBEsol against r²SCAN+rVV10": {"on_each_member's_sign": {"agree": 5, "disagree": 0}, "on_each_pair's_order": {"agree": 10, "disagree": 0}, "mean_difference": 0.008, "mean_absolute_difference_as_percent_of_the_mean_size": 0.7, "mean_absolute_difference_in_changes_between_members_as_percent_of_their_mean_size": 3.8}}}, {"quantity": "heaped less flat, for the whole cluster (positive if flat is lower), in eV", "methods_and_checks": ["Slab DFT in our DFT code, on the lowest flat and heaped clusters that a search with learned potentials and DFT found. Each semilocal method relaxed those, and any hybrid's or VASP's values are single points. A positive binding is a gain. One that breaks or much stretches a bond of the slab counts as reacted, and is used only where no other was found, or where most clusters react. A cluster is heaped if an atom sits on top of others, or stands over 1.2 Å above one and clearly further from the slab, so an upright one counts. Any other is called flat, and can be tilted, puckered or even three-dimensional. Either may be a saddle. This method missed our own marks against measurements. In r²SCAN+rVV10, dimers' binding on metals had a median error of 47% (0.09 eV; always guessing the measured median gives 34%), too strong in 6 of 14, with the right sign in 10 of 11 changes over 0.1 eV. Lone atoms' binding, nearly all on metals, had a median error of 26% (0.53 eV; always guessing the measured median gives 15%), too strong in 21 of 26, with the right sign in 48 of 62 changes over 0.1 eV. Whether the flat cluster of six is the lower gave the observed wetting in 50 of 59 pairs, and wrongly said 'wets' in 9 and 'does not wet' in 0, while guessing that metals alone are wetted gets 50. No nitride, silica or passivated face was among these. The search can miss a form's lowest cluster, and the slab, its mesh or a sheet's cell can be too small. A search of twice the effort from another seed, on 25 random pairs whose surface mostly stays intact, ended over 0.1 eV lower for 8 of 129 structures and as much higher for 1 (by at most 1.2 eV, or 11% of that one's binding against free atoms). It found 6 forms that the first hadn't, and missed 3. With a denser mesh (and a metal one layer thicker) or a wider sheet, the binding per atom of 12 clusters of four against free atoms moved by at most 0.09 eV (2%). Heaped less flat moved by at most 0.11 eV (10% of its mean size), but for one case whose new search missed the lowest heap, by 2.0 eV."], "members": [{"member": "5 atoms", "note": "Its own record lists doubts.", "r²SCAN+rVV10": 0.28, "RPBE": -0.13, "PBEsol": 0.29}, {"member": "6 atoms", "note": "Its own record lists doubts.", "r²SCAN+rVV10": 1.6, "RPBE": 1.37, "PBEsol": 1.69}], "agreement": {"margin": 0.05, "all methods": {"on_each_member's_sign": {"agree": 1, "disagree": 1}, "on_each_pair's_order": {"agree": 1, "disagree": 0}}, "RPBE against r²SCAN+rVV10": {"on_each_member's_sign": {"agree": 1, "disagree": 1}, "on_each_pair's_order": {"agree": 1, "disagree": 0}, "mean_difference": -0.32, "mean_absolute_difference_as_percent_of_the_mean_size": 34.0, "mean_absolute_difference_in_changes_between_members_as_percent_of_their_mean_size": 13.6}, "PBEsol against r²SCAN+rVV10": {"on_each_member's_sign": {"agree": 2, "disagree": 0}, "on_each_pair's_order": {"agree": 1, "disagree": 0}, "mean_difference": 0.05, "mean_absolute_difference_as_percent_of_the_mean_size": 5.3, "mean_absolute_difference_in_changes_between_members_as_percent_of_their_mean_size": 6.1}}}]}